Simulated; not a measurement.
{"material": "P2/c InTaO₄(010) on Pmc2₁ AlInN₂(010) [wurtzite (10-10)]", "family": "junctions of semiconductors and insulators", "design": {"substrate": "AlInN2", "film": "InTaO4", "fit": 1}, "method": "One abrupt interface between two stoichiometric slabs in vacuum, at 0 K, with the film strained to the substrate. Indices are on the axes of each space group's standard setting. Each crystal was relaxed beforehand in r²SCAN+rVV10 in VASP. The learned potential PET-MAD ranked its faces and endings, and with D3 chose the arrangement, and but for magnetic metals and some other magnets set the film's thinning and inner displacements and each slab's far face, which DFT holds as they are. r²SCAN+rVV10 in our DFT code (PAW, 480 eV, dipole correction) relaxed up to 6 Å on each side of the interface, and the same atoms of each slab alone, for up to three pairs of endings. The values are those of the pair with the highest work of separation less the cost of its two cuts, which is the potential's less what the bare slabs gain in DFT. Band edges are those of the unstrained bulk crystals in HSE06, plus any spin–orbit shift from r²SCAN in VASP, lined up by the atoms' potentials in each slab's middle, and followed to the interface along any field there.", "check_against_measurements": {"summary": "The valence offsets were compared with published measurements on 103 pairs, whatever face was measured, and the conduction offsets on 40, many of them derived from measured gaps. They were 0.91 and 0.93 eV off (root mean square). Half of the valence offsets were within 0.38 eV, but 19 missed by over 1 eV, and the worst by 3.9 eV. Sorted afterwards, those with a face that is said to be made neutral by a partly filled plane, or with a warning of a field, did no better than predicting no change, and those with a gap of over 6 eV were about 1.2 eV off. The work and the dipole are unchecked. About a fifth of the library was added after this comparison: most of its magnets, ordered alloys and semimetals, every crystal of over 24 atoms, and those with Pr, Nd or a noble gas.", "properties": {"valence offset": {"bar": "missed, with a mean error in a change of 0.92 eV, against a bar of 0.35 and 1.76 for predicting no change", "least_change_taken_as_resolved": "0.95 eV"}, "conduction offset": {"bar": "missed, with a mean error in a change of 0.70 eV, against a bar of 0.35 and 1.42 for predicting no change", "least_change_taken_as_resolved": "0.95 eV"}}}, "warnings": ["Under this face, AlInN₂'s ordered cell has planes with unlike shares of In and Al, where a random alloy's are alike. So its bare levels and the values belong to this ordering and ending, and needn't be the alloy's.", "AlInN₂ is a small ordered cell, which stands for a crystal whose mixed atoms are usually disordered. Its gap and band edges may differ from a random one's by a few tenths of an eV.", "Nothing tests how far the two crystals would react in time, or whether this interface could be grown. Other faces, endings or oxygen contents can give very different values."], "substrate": {"formula": "AlInN2", "space_group": "Pmc2_1", "lattice_lengths_A": [3.288, 5.762, 5.368], "face": "(010)", "cells_in_the_ending": 1, "outer_planes_before_relaxing": "InN, AlN at 1.0 Å, AlN at 2.7 Å", "on_the_relaxed_bare_face": "each element's outermost atom lies at a depth of 0.0 Å for N, 0.1 Å for In and 0.8 Å for Al", "hse06_gap_eV": 2.51, "r2scan_rvv10_gap_without_spin_orbit_coupling_eV": 1.75, "spin_orbit_coupling_included": true, "bare_ionisation_energy_eV": 6.04, "bare_electron_affinity_eV": 3.53}, "film": {"formula": "InTaO4", "space_group": "P2/c", "lattice_lengths_A": [4.837, 5.782, 5.162], "face": "(010)", "cells_in_the_ending": 1, "outer_planes_before_relaxing": "O₂, In at 0.3 Å, Ta at 1.2 Å, O₂ at 1.6 Å", "on_the_relaxed_bare_face": "each element's outermost atom lies at a depth of 0.0 Å for O, 0.5 Å for In and 1.1 Å for Ta", "note": "The lattice lengths are the unstrained crystal's, and the bare levels the strained film's.", "hse06_gap_eV": 5.36, "r2scan_rvv10_gap_without_spin_orbit_coupling_eV": 4.31, "spin_orbit_coupling_included": true, "bare_ionisation_energy_eV": 8.05, "bare_electron_affinity_eV": 2.69}, "fit": "2 cells of InTaO₄(010) on 3 of AlInN₂(010), with [001] along [001], in 53.0 Å² and 192 atoms; the film is strained by +4.6% and +1.4% in the plane and −2.5% along its normal", "values": {"valence_offset_eV": -1.91, "conduction_offset_eV": 0.94, "work_of_separation_J_per_m2": 2.44, "shortest_distance_across_A": 2.12, "interface_dipole_eV": 0.1, "alignment": "straddling (type I), with the lower conduction edge in AlInN₂ and the higher valence edge in AlInN₂"}, "standard_errors": {}, "definitions": {"valence_offset_eV": "The film's valence edge less the substrate's.", "conduction_offset_eV": "The film's conduction edge less the substrate's.", "work_of_separation_J_per_m2": "The energy to part the interface into two relaxed slabs, with the film still strained.", "shortest_distance_across_A": "The shortest distance between an atom of the substrate and one of the film.", "interface_dipole_eV": "How far joining raises the film's levels against the substrate's, from where a common vacuum level puts them."}, "search": ["the learned potential PET-MAD, with D3's dispersion, relaxed 32 placings, and has a work of separation of 2.35 J/m² for this one", "AlInN₂ ends, before relaxing and in one cell of its face, in InN, AlN at 1.0 Å, AlN at 2.7 Å", "InTaO₄ ends, before relaxing and in one cell of its face, in O₂, In at 0.3 Å, Ta at 1.2 Å, O₂ at 1.6 Å", "AlInN₂'s indices are on its ordered cell's axes, and its (010) is the (10-10) face of its parent wurtzite"], "other_endings": [], "bonding": "shortest distance across 2.12 Å (O–In, the film's atom first); contacts within 1.17 times their covalent radii and 0.7 Å of both atoms' shortest: O–In 7.6 per nm² at 2.12–2.26 Å, In–N 5.7 per nm² at 2.13–2.44 Å, In–Al 1.9 per nm² at 2.88 Å", "structure": {"cell_A": [[0.0, 5.368, 0.0], [-9.864, 0.0, 0.0], [0.0, 0.0, 57.6]], "symbols": "In N Al N N Al N In In N Al N N Al N In In N Al N N Al N In In N Al N N Al N In In N Al N N Al N In In N Al N N Al N In In N Al N N Al N In In N Al N N Al N In In N Al N N Al N In In N Al N N Al N In In N Al N N Al N In In N Al N N Al N In O O In Ta O O O O Ta In O O O O In Ta O O O O Ta In O O O O In Ta O O O O Ta In O O O O In Ta O O O O Ta In O O O O In Ta O O O O Ta In O O O O In Ta O O O O Ta In O O O O In Ta O O O O Ta In O O O O In Ta O O O O Ta In O O", "substrate_atoms": 96, "positions_from_the_learned_potential_A": [[-6.58, 5.17, 7.04], [-6.58, 3.13, 6.89], [-4.93, 2.66, 7.67], [-4.93, 0.78, 7.91], [-4.93, 3.48, 9.43], [-4.93, 5.35, 9.65], [-6.58, 0.51, 10.46], [-6.58, 2.69, 10.53], [-6.58, 5.36, 12.56], [-6.58, 3.18, 12.64], [-4.93, 2.67, 13.5], [-4.93, 0.8, 13.66], [-4.93, 3.48, 15.2], [-4.93, 5.36, 15.35], [-6.58, 0.5, 16.21], [-6.58, 2.68, 16.29], [-6.58, 5.36, 18.32], [-6.58, 3.18, 18.4], [-4.93, 2.67, 19.26], [-4.93, 0.8, 19.42], [-4.93, 3.48, 20.96], [-4.93, 5.36, 21.11], [-6.58, 0.5, 21.98], [-6.58, 2.68, 22.06], [-6.57, 0.01, 24.12], [-6.57, 3.19, 24.15], [-4.94, 2.7, 25.04], [-4.93, 0.82, 25.23], [-4.94, 3.55, 26.74], [-4.87, 0.05, 26.98], [-6.59, 0.54, 27.81], [-6.56, 2.74, 27.88], [-3.29, 5.17, 7.04], [-3.29, 3.13, 6.89], [-1.64, 2.66, 7.67], [-1.65, 0.78, 7.91], [-1.65, 3.48, 9.43], [-1.64, 5.35, 9.65], [-3.29, 0.51, 10.46], [-3.29, 2.69, 10.53], [-3.29, 5.36, 12.56], [-3.29, 3.18, 12.64], [-1.64, 2.67, 13.5], [-1.64, 0.8, 13.66], [-1.64, 3.48, 15.2], [-1.64, 5.36, 15.35], [-3.29, 0.5, 16.21], [-3.29, 2.68, 16.29], [-3.29, 5.36, 18.32], [-3.29, 3.18, 18.4], [-1.64, 2.67, 19.26], [-1.64, 0.8, 19.42], [-1.64, 3.48, 20.96], [-1.64, 5.36, 21.11], [-3.29, 0.5, 21.98], [-3.29, 2.68, 22.06], [-3.33, 0.01, 24.07], [-3.31, 3.2, 24.14], [-1.65, 2.67, 24.94], [-1.64, 0.8, 25.06], [-1.65, 3.48, 26.61], [-1.65, 5.35, 26.74], [-3.15, 0.58, 27.75], [-3.27, 2.7, 27.72], [-0.0, 5.17, 7.04], [-0.0, 3.13, 6.89], [-8.22, 2.66, 7.67], [-8.22, 0.78, 7.91], [-8.22, 3.48, 9.43], [-8.22, 5.35, 9.65], [-0.0, 0.51, 10.46], [-0.0, 2.69, 10.53], [0.0, 5.36, 12.56], [0.0, 3.18, 12.64], [-8.22, 2.67, 13.5], [-8.22, 0.8, 13.66], [-8.22, 3.48, 15.2], [-8.22, 5.36, 15.35], [0.0, 0.5, 16.21], [0.0, 2.68, 16.29], [0.0, 5.36, 18.32], [0.0, 3.18, 18.4], [-8.22, 2.67, 19.26], [-8.22, 0.8, 19.42], [-8.22, 3.48, 20.96], [-8.22, 5.36, 21.11], [0.0, 0.5, 21.98], [0.0, 2.68, 22.06], [-9.83, 5.36, 24.07], [-9.84, 3.18, 24.14], [-8.2, 2.66, 25.02], [-8.23, 0.78, 25.24], [-8.2, 3.45, 26.71], [-8.26, 5.32, 26.98], [-0.11, 0.41, 27.73], [-0.03, 2.56, 27.6], [-7.72, 1.37, 50.71], [-0.24, 4.71, 50.71], [-6.44, 3.04, 50.21], [-8.92, 0.36, 49.66], [-7.85, 4.1, 49.19], [-0.1, 1.99, 49.18], [-0.08, 4.71, 47.99], [-7.87, 1.39, 47.99], [-8.91, 3.04, 47.59], [-6.44, 0.36, 46.79], [-0.32, 2.24, 46.46], [-7.62, 3.85, 46.46], [-7.62, 1.16, 45.1], [-0.33, 4.93, 45.11], [-6.44, 3.05, 44.8], [-8.91, 0.36, 43.95], [-7.87, 4.05, 43.58], [-0.08, 2.04, 43.58], [-0.08, 4.73, 42.38], [-7.87, 1.37, 42.37], [-8.91, 3.05, 42.0], [-6.44, 0.36, 41.15], [-0.33, 2.25, 40.84], [-7.62, 3.84, 40.84], [-7.62, 1.16, 39.47], [-0.33, 4.93, 39.47], [-6.44, 3.05, 39.17], [-8.91, 0.36, 38.32], [-7.87, 4.05, 37.94], [-0.08, 2.04, 37.94], [-0.08, 4.73, 36.74], [-7.87, 1.37, 36.74], [-8.91, 3.05, 36.36], [-6.44, 0.36, 35.51], [-0.33, 2.25, 35.21], [-7.62, 3.84, 35.21], [-7.62, 1.17, 33.83], [-0.34, 4.93, 33.82], [-6.44, 3.04, 33.57], [-8.92, 0.39, 32.68], [-7.86, 4.08, 32.34], [-0.06, 2.09, 32.37], [-0.08, 4.81, 31.04], [-7.89, 1.34, 31.08], [-8.93, 3.09, 30.83], [-6.48, 0.28, 29.93], [-0.37, 2.39, 29.68], [-7.64, 3.72, 29.59], [-2.79, 1.37, 50.71], [-5.18, 4.71, 50.71], [-1.51, 3.04, 50.21], [-3.98, 0.36, 49.66], [-2.92, 4.1, 49.19], [-5.03, 1.99, 49.18], [-5.01, 4.71, 47.99], [-2.94, 1.39, 47.99], [-3.97, 3.04, 47.59], [-1.51, 0.36, 46.79], [-5.26, 2.24, 46.46], [-2.69, 3.85, 46.46], [-2.69, 1.16, 45.1], [-5.26, 4.93, 45.11], [-1.51, 3.05, 44.8], [-3.98, 0.36, 43.95], [-2.94, 4.05, 43.58], [-5.01, 2.04, 43.58], [-5.01, 4.73, 42.38], [-2.94, 1.37, 42.37], [-3.98, 3.05, 42.0], [-1.51, 0.36, 41.15], [-5.26, 2.25, 40.84], [-2.69, 3.84, 40.84], [-2.69, 1.16, 39.47], [-5.26, 4.93, 39.47], [-1.51, 3.05, 39.17], [-3.98, 0.36, 38.32], [-2.94, 4.05, 37.94], [-5.01, 2.04, 37.94], [-5.01, 4.73, 36.74], [-2.94, 1.37, 36.74], [-3.98, 3.05, 36.36], [-1.51, 0.36, 35.51], [-5.26, 2.25, 35.21], [-2.69, 3.84, 35.21], [-2.68, 1.15, 33.82], [-5.25, 4.91, 33.83], [-1.51, 3.05, 33.58], [-3.96, 0.34, 32.68], [-2.94, 4.02, 32.34], [-5.01, 2.01, 32.36], [-5.01, 4.73, 31.1], [-2.93, 1.28, 31.05], [-3.96, 2.99, 30.83], [-1.55, 0.3, 29.61], [-5.2, 2.3, 29.6], [-2.75, 3.72, 29.57]], "relaxed_positions_A": [[-6.58, 5.17, 7.04], [-6.58, 3.13, 6.89], [-4.93, 2.66, 7.67], [-4.93, 0.78, 7.91], [-4.93, 3.48, 9.43], [-4.93, 5.35, 9.65], [-6.58, 0.51, 10.46], [-6.58, 2.69, 10.53], [-6.58, 5.36, 12.56], [-6.58, 3.18, 12.64], [-4.93, 2.67, 13.5], [-4.93, 0.8, 13.66], [-4.93, 3.48, 15.2], [-4.93, 5.36, 15.35], [-6.58, 0.5, 16.21], [-6.58, 2.68, 16.29], [-6.58, 5.36, 18.32], [-6.58, 3.18, 18.4], [-4.93, 2.67, 19.26], [-4.93, 0.8, 19.42], [-4.93, 3.48, 20.96], [-4.93, 5.36, 21.11], [-6.58, 0.5, 21.98], [-6.58, 2.68, 22.06], [-6.57, 0.01, 24.13], [-6.57, 3.19, 24.16], [-4.94, 2.7, 25.05], [-4.93, 0.83, 25.25], [-4.94, 3.54, 26.75], [-4.87, 0.05, 26.99], [-6.59, 0.53, 27.83], [-6.56, 2.73, 27.88], [-3.29, 5.17, 7.04], [-3.29, 3.13, 6.89], [-1.64, 2.66, 7.67], [-1.65, 0.78, 7.91], [-1.65, 3.48, 9.43], [-1.64, 5.35, 9.65], [-3.29, 0.51, 10.46], [-3.29, 2.69, 10.53], [-3.29, 5.36, 12.56], [-3.29, 3.18, 12.64], [-1.64, 2.67, 13.5], [-1.64, 0.8, 13.66], [-1.64, 3.48, 15.2], [-1.64, 5.36, 15.35], [-3.29, 0.5, 16.21], [-3.29, 2.68, 16.29], [-3.29, 5.36, 18.32], [-3.29, 3.18, 18.4], [-1.64, 2.67, 19.26], [-1.64, 0.8, 19.42], [-1.64, 3.48, 20.96], [-1.64, 5.36, 21.11], [-3.29, 0.5, 21.98], [-3.29, 2.68, 22.06], [-3.33, 0.01, 24.07], [-3.31, 3.2, 24.15], [-1.65, 2.67, 24.94], [-1.64, 0.8, 25.08], [-1.65, 3.48, 26.61], [-1.65, 5.34, 26.75], [-3.15, 0.57, 27.78], [-3.26, 2.69, 27.72], [-0.0, 5.17, 7.04], [-0.0, 3.13, 6.89], [-8.22, 2.66, 7.67], [-8.22, 0.78, 7.91], [-8.22, 3.48, 9.43], [-8.22, 5.35, 9.65], [-0.0, 0.51, 10.46], [-0.0, 2.69, 10.53], [0.0, 5.36, 12.56], [0.0, 3.18, 12.64], [-8.22, 2.67, 13.5], [-8.22, 0.8, 13.66], [-8.22, 3.48, 15.2], [-8.22, 5.36, 15.35], [0.0, 0.5, 16.21], [0.0, 2.68, 16.29], [0.0, 5.36, 18.32], [0.0, 3.18, 18.4], [-8.22, 2.67, 19.26], [-8.22, 0.8, 19.42], [-8.22, 3.48, 20.96], [-8.22, 5.36, 21.11], [0.0, 0.5, 21.98], [0.0, 2.68, 22.06], [-9.82, 5.36, 24.07], [-9.84, 3.18, 24.14], [-8.2, 2.66, 25.02], [-8.22, 0.78, 25.25], [-8.2, 3.45, 26.72], [-8.26, 5.31, 26.99], [-0.11, 0.4, 27.75], [-0.02, 2.55, 27.6], [-7.72, 1.37, 50.74], [-0.24, 4.72, 50.74], [-6.45, 3.04, 50.24], [-8.92, 0.36, 49.69], [-7.85, 4.1, 49.21], [-0.1, 1.99, 49.21], [-0.08, 4.71, 48.02], [-7.87, 1.39, 48.02], [-8.91, 3.04, 47.62], [-6.44, 0.36, 46.82], [-0.32, 2.24, 46.49], [-7.62, 3.85, 46.49], [-7.62, 1.16, 45.13], [-0.33, 4.93, 45.13], [-6.44, 3.05, 44.83], [-8.91, 0.36, 43.98], [-7.87, 4.05, 43.6], [-0.08, 2.04, 43.6], [-0.08, 4.73, 42.41], [-7.87, 1.37, 42.4], [-8.91, 3.05, 42.03], [-6.44, 0.36, 41.17], [-0.33, 2.25, 40.87], [-7.63, 3.84, 40.87], [-7.62, 1.16, 39.5], [-0.33, 4.93, 39.5], [-6.44, 3.05, 39.2], [-8.91, 0.36, 38.35], [-7.87, 4.05, 37.97], [-0.08, 2.04, 37.97], [-0.08, 4.73, 36.77], [-7.87, 1.37, 36.77], [-8.91, 3.05, 36.39], [-6.44, 0.36, 35.54], [-0.33, 2.25, 35.24], [-7.63, 3.84, 35.24], [-7.63, 1.17, 33.85], [-0.33, 4.94, 33.85], [-6.45, 3.05, 33.58], [-8.92, 0.39, 32.69], [-7.87, 4.08, 32.36], [-0.06, 2.09, 32.39], [-0.09, 4.8, 31.08], [-7.9, 1.34, 31.1], [-8.94, 3.09, 30.83], [-6.48, 0.27, 29.94], [-0.38, 2.4, 29.69], [-7.64, 3.71, 29.61], [-2.79, 1.37, 50.74], [-5.18, 4.72, 50.74], [-1.51, 3.04, 50.24], [-3.98, 0.36, 49.69], [-2.92, 4.1, 49.21], [-5.03, 1.99, 49.21], [-5.01, 4.71, 48.02], [-2.94, 1.39, 48.02], [-3.98, 3.04, 47.62], [-1.51, 0.36, 46.82], [-5.26, 2.24, 46.49], [-2.69, 3.85, 46.49], [-2.69, 1.16, 45.13], [-5.26, 4.93, 45.13], [-1.51, 3.05, 44.83], [-3.98, 0.36, 43.98], [-2.94, 4.05, 43.6], [-5.01, 2.04, 43.6], [-5.02, 4.73, 42.41], [-2.94, 1.37, 42.4], [-3.98, 3.05, 42.03], [-1.51, 0.36, 41.17], [-5.26, 2.25, 40.87], [-2.69, 3.84, 40.87], [-2.69, 1.16, 39.5], [-5.26, 4.93, 39.5], [-1.51, 3.05, 39.2], [-3.98, 0.36, 38.35], [-2.94, 4.05, 37.97], [-5.01, 2.04, 37.97], [-5.02, 4.73, 36.77], [-2.94, 1.37, 36.77], [-3.98, 3.05, 36.39], [-1.51, 0.36, 35.54], [-5.26, 2.25, 35.24], [-2.69, 3.84, 35.24], [-2.69, 1.15, 33.85], [-5.25, 4.91, 33.86], [-1.51, 3.05, 33.59], [-3.96, 0.34, 32.7], [-2.94, 4.01, 32.36], [-5.01, 2.01, 32.38], [-5.02, 4.72, 31.13], [-2.94, 1.27, 31.08], [-3.97, 2.98, 30.85], [-1.56, 0.29, 29.62], [-5.21, 2.3, 29.63], [-2.76, 3.71, 29.59]], "largest_force_eV_per_A": 0.078}, "run_times": ["structure search with the learned potential PET-MAD and D3 (192 atoms): 533 s on 16 vCPUs (AMD EPYC).", "r²SCAN+rVV10 potentials and edges of a bulk crystal in our DFT code, 2 runs (8 to 12 atoms): 5 s each on 16 vCPUs (AMD EPYC).", "HSE06 band edges of a bulk crystal in our DFT code, 2 runs (8 to 12 atoms): 8 to 9 s each on 16 vCPUs (AMD EPYC).", "r²SCAN+rVV10 relaxation of a slab in our DFT code, 3 runs (96 to 192 atoms): 58 to 635 s each on 16 vCPUs (AMD EPYC).", "r²SCAN+rVV10 single point of a slab in our DFT code, 3 runs (96 to 192 atoms): 24 to 191 s each on 16 vCPUs (AMD EPYC, Intel Xeon)."]}